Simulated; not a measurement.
{"formula": "KSrCuH4", "space_group": "P2_1/m", "property": "effective masses", "method": {"name": "r²SCAN without spin–orbit coupling or phonons, as the bare bands' conductivity masses, averaged over each edge's carriers at 300 K", "program": "The DFT code and BoltzTraP2 26.3.1", "known_error": "We have no test on bands as narrow as its holes', whose masses depend strongly on the functional, and whose real carriers often hop as small polarons, while in our tests the electrons' masses of 12 semiconductors were 8% off HSE06's."}, "notes": ["A carrier's mass is the harmonic mean over directions.", "The distance to the next band is the least at one k-point, among the states within 0.1 eV of the edge.", "Values are capped at 50 mₑ. A heavier mass is only rough, and the interpolation's noise can make it far too light.", "Coordinates of k are in the reciprocal axes of the conventional cell.", "The remaining notes are on the crystal's structure and ground state.", "The gap in r²SCAN is typically 20 to 30% too narrow, by our tests."], "structure": {"cell": {"a": 5.489, "b": 5.521, "c": 7.528, "beta": 95.28}, "sites": [["K", "2e", 0.2403, 0.25, 0.4008], ["Sr", "2e", 0.7243, 0.25, 0.9828], ["Cu", "2e", 0.2146, 0.25, 0.8073], ["H", "2e", 0.2054, 0.25, 0.025], ["H", "2e", 0.9463, 0.25, 0.7028], ["H", "4f", 0.3887, 0.0208, 0.7674]], "relaxed_in": "r²SCAN", "starting_structure": "a guess, made by putting other elements into another crystal's structure, and relaxing or resizing it with learned potentials"}, "values": {"electron_mass_mₑ": 0.69, "electron_masses_by_direction_mₑ": {"along b": 0.61, "at 2° from c": 0.65, "at 2° from the normal to the bc plane": 0.88}, "electron_density_of_states_mass_mₑ": 1.7, "effective_density_of_conduction_states_at_300_K_per_cm3": 5.5e+19, "conduction_bottom_at": "near k = (0.36, 0.34, −0.01)", "distance_to_the_next_conduction_band_eV": 0.15, "hole_mass_mₑ": 6.2, "hole_masses_by_direction_mₑ": {"along b": 2.3, "at 4° from a": 23, "at 4° from the normal to the ab plane": "over 50"}, "hole_density_of_states_mass_mₑ": 11, "effective_density_of_valence_states_at_300_K_per_cm3": 8.9e+20, "valence_top_at": "Γ", "distance_to_the_next_valence_band_eV": 0.01}, "ground_state": {"method": "r²SCAN", "program": "dft", "energy_above_hull_meV_per_atom": 0, "magnetic_order": "none"}, "notes_on_the_results": {"notes": ["Holes, whose edge lies at Γ: 2.32 mₑ along b, 22.6 at 4° from a and 100 at 4° from the normal to the ab plane, with a harmonic mean of 6.19. Their density-of-states mass, with all bands and valleys, is 10.8 mₑ. At the edge's own wavevector, the next band lies 0.21 eV lower. Among the states within 0.1 eV of the edge, that vertical distance falls to about 0.01 eV."]}, "run_times": {"this_property": ["r²SCAN single point with band energies, 5 runs (14 atoms, 40 k-points): from 6 s to 13 s (both of those: bands at 320 k-points) on 16 vCPUs, summing to 47 s.", "r²SCAN single point with band energies (14 atoms, 40 k-points, bands at 1 k-point): 11 s on 4 vCPUs (Intel Xeon).", "BoltzTraP2, band interpolation and Boltzmann transport (14 atoms, 6 bands, 581 irreducible k-points): 8 s on 4 vCPUs (AMD EPYC).", "Together these used 14 vCPU-minutes."]}}